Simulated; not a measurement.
{"series": "The (110) films of Al2Sc (C15) with both faces ending in Al", "what_changes": "the thickness", "about": "These values are gathered from the members' own records, and the series may have further members that aren't given here. A pair of members is compared in the methods that have both. The methods disagree on it if two put it in opposite orders, each by more than any stated margin, and it's otherwise too close to tell if one is within that margin. Signs are counted likewise. A percentage is null where the mean size is within the margin. Agreement between methods doesn't show that they're right.", "quantities": [{"quantity": "the ballistic conductance per area along [1-10], in 1/(fΩ m²)", "methods_and_checks": ["Plane-wave DFT in VASP, for perfect, free-standing cuts through the crystal, relaxed in r²SCAN in their shortest repeat, and scaled to each other method's lattice. Sizes are nominal. The ballistic conductance counts the open channels at 300 K, and isn't a resistivity. It hasn't been checked against measurements."], "members": [{"member": "0.36 nm, of Al6Sc2", "note": "It has moments in r²SCAN, unlike the bulk in these runs. r²SCAN tends to overestimate a metal's moments, so they may be too large or spurious.", "r²SCAN": 0.612, "PBEsol": 1.0, "RPBE": 0.758}, {"member": "0.62 nm, of Al10Sc4", "note": "It has moments in r²SCAN, unlike the bulk in these runs. r²SCAN tends to overestimate a metal's moments, so they may be too large or spurious. The methods differ by over half on the largest moment, which is part of their spread.", "r²SCAN": 0.565, "PBEsol": 0.622, "RPBE": 0.609}, {"member": "1.16 nm, of Al18Sc8", "r²SCAN": 0.424, "PBEsol": 0.445, "RPBE": 0.421}, {"member": "1.69 nm, of Al26Sc12", "r²SCAN": 0.425, "PBEsol": 0.428, "RPBE": 0.416}], "agreement": {"margin": 0.02, "all methods": {"on_each_member's_sign": {"agree": 4, "disagree": 0}, "on_each_pair's_order": {"agree": 5, "disagree": 0, "too_close_to_tell": 1}}, "PBEsol against r²SCAN": {"on_each_member's_sign": {"agree": 4, "disagree": 0}, "on_each_pair's_order": {"agree": 5, "disagree": 0, "too_close_to_tell": 1}, "mean_difference": 0.117, "mean_absolute_difference_as_percent_of_the_mean_size": 23.1, "mean_absolute_difference_in_changes_between_members_as_percent_of_their_mean_size": 169.2}, "RPBE against r²SCAN": {"on_each_member's_sign": {"agree": 4, "disagree": 0}, "on_each_pair's_order": {"agree": 5, "disagree": 0, "too_close_to_tell": 1}, "mean_difference": 0.0445, "mean_absolute_difference_as_percent_of_the_mean_size": 10.0, "mean_absolute_difference_in_changes_between_members_as_percent_of_their_mean_size": 72.7}}}, {"quantity": "the ballistic conductance per area along [001], in 1/(fΩ m²)", "methods_and_checks": ["Plane-wave DFT in VASP, for perfect, free-standing cuts through the crystal, relaxed in r²SCAN in their shortest repeat, and scaled to each other method's lattice. Sizes are nominal. The ballistic conductance counts the open channels at 300 K, and isn't a resistivity. It hasn't been checked against measurements."], "members": [{"member": "0.36 nm, of Al6Sc2", "note": "It has moments in r²SCAN, unlike the bulk in these runs. r²SCAN tends to overestimate a metal's moments, so they may be too large or spurious.", "r²SCAN": 0.527, "PBEsol": 0.732, "RPBE": 0.555}, {"member": "0.62 nm, of Al10Sc4", "note": "It has moments in r²SCAN, unlike the bulk in these runs. r²SCAN tends to overestimate a metal's moments, so they may be too large or spurious. The methods differ by over half on the largest moment, which is part of their spread.", "r²SCAN": 0.632, "PBEsol": 0.703, "RPBE": 0.698}, {"member": "1.16 nm, of Al18Sc8", "r²SCAN": 0.364, "PBEsol": 0.369, "RPBE": 0.362}, {"member": "1.69 nm, of Al26Sc12", "r²SCAN": 0.322, "PBEsol": 0.337, "RPBE": 0.329}], "agreement": {"margin": 0.02, "all methods": {"on_each_member's_sign": {"agree": 4, "disagree": 0}, "on_each_pair's_order": {"agree": 5, "disagree": 1}}, "PBEsol against r²SCAN": {"on_each_member's_sign": {"agree": 4, "disagree": 0}, "on_each_pair's_order": {"agree": 5, "disagree": 1}, "mean_difference": 0.074, "mean_absolute_difference_as_percent_of_the_mean_size": 16.0, "mean_absolute_difference_in_changes_between_members_as_percent_of_their_mean_size": 60.0}, "RPBE against r²SCAN": {"on_each_member's_sign": {"agree": 4, "disagree": 0}, "on_each_pair's_order": {"agree": 6, "disagree": 0}, "mean_difference": 0.0247, "mean_absolute_difference_as_percent_of_the_mean_size": 5.6, "mean_absolute_difference_in_changes_between_members_as_percent_of_their_mean_size": 20.6}}}, {"quantity": "the excess energy over the bulk and any surplus element, for the nominal surface, as a mean of both faces, in J/m²", "methods_and_checks": ["Plane-wave DFT in VASP, for perfect, free-standing cuts through the crystal, relaxed in r²SCAN in their shortest repeat, and scaled to each other method's lattice. Sizes are nominal. The ballistic conductance counts the open channels at 300 K, and isn't a resistivity. It hasn't been checked against measurements."], "members": [{"member": "0.36 nm, of Al6Sc2", "note": "It has moments in r²SCAN, unlike the bulk in these runs. r²SCAN tends to overestimate a metal's moments, so they may be too large or spurious.", "r²SCAN": 1.49, "PBEsol": 1.53, "RPBE": 1.28}, {"member": "0.62 nm, of Al10Sc4", "note": "It has moments in r²SCAN, unlike the bulk in these runs. r²SCAN tends to overestimate a metal's moments, so they may be too large or spurious. The methods differ by over half on the largest moment, which is part of their spread.", "r²SCAN": 1.41, "PBEsol": 1.46, "RPBE": 1.19}, {"member": "1.16 nm, of Al18Sc8", "r²SCAN": 1.44, "PBEsol": 1.48, "RPBE": 1.21}, {"member": "1.69 nm, of Al26Sc12", "r²SCAN": 1.44, "PBEsol": 1.48, "RPBE": 1.21}], "agreement": {"margin": 0.03, "all methods": {"on_each_member's_sign": {"agree": 4, "disagree": 0}, "on_each_pair's_order": {"agree": 3, "disagree": 0, "too_close_to_tell": 3}}, "PBEsol against r²SCAN": {"on_each_member's_sign": {"agree": 4, "disagree": 0}, "on_each_pair's_order": {"agree": 3, "disagree": 0, "too_close_to_tell": 3}, "mean_difference": 0.0425, "mean_absolute_difference_as_percent_of_the_mean_size": 2.9, "mean_absolute_difference_in_changes_between_members_as_percent_of_their_mean_size": 12.5}, "RPBE against r²SCAN": {"on_each_member's_sign": {"agree": 4, "disagree": 0}, "on_each_pair's_order": {"agree": 3, "disagree": 0, "too_close_to_tell": 3}, "mean_difference": -0.222, "mean_absolute_difference_as_percent_of_the_mean_size": 15.4, "mean_absolute_difference_in_changes_between_members_as_percent_of_their_mean_size": 29.2}}}]}